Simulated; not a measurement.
{"material": "Imm2 Cu₂SnTe₃(010) on Pnma GeS(100)", "family": "metals on semiconductors and insulators", "design": {"substrate": "GeS", "film": "Cu2SnTe3", "fit": 1}, "method": "One abrupt interface between two stoichiometric slabs in vacuum, at 0 K, with the film strained to the substrate. Indices are on the axes of each space group's standard setting. Each crystal was relaxed beforehand in r²SCAN+rVV10 in VASP. The learned potential PET-MAD ranked its faces and endings, and with D3 chose the arrangement, and but for magnetic metals and some other magnets set the film's thinning and inner displacements and each slab's far face, which DFT holds as they are. r²SCAN+rVV10 in our DFT code (PAW, 480 eV, dipole correction) relaxed up to 6 Å on each side of the interface, and the same atoms of each slab alone, for up to three pairs of endings. The values are those of the pair with the highest work of separation less the cost of its two cuts, which is the potential's less what the bare slabs gain in DFT. Band edges are those of the unstrained bulk crystals in HSE06, plus any spin–orbit shift from r²SCAN in VASP, lined up by the atoms' potentials in each slab's middle, and followed to the interface along any field there.", "check_against_measurements": {"summary": "The barriers were compared with published measurements on 249 pairs, whatever face was measured and with a pair's two barriers related by its measured gap, and were 0.45 eV off for electrons and 0.53 for holes (root mean square), with the largest misses on wide gaps. Their differences between two substrates under one metal beat predicting none, though for electrons only narrowly without the gaps of over 5 eV, but those between two metals on one substrate didn't: they were 0.44 eV off against 0.38, though 70% of those measured at 0.2 eV or more had the right sign. The works were compared with those of 62 pairs, mostly from liquid drops on ceramics or glass and then raised by 28% (the median by which the solid metals' calculated surface energies exceed their liquids' measured surface tensions), and were 0.76 J/m² too high on average, most of all on nitrides, SiC and diamond, and their differences were worse than predicting none (1.04 against 0.54 J/m²). The dipole is unchecked. Where two metals' barriers were calculated to differ by 0.65 eV or more, the measured difference was typically a third of that, so a ranking of metals is the calculation's, and may not hold in real contacts. The 25 electron barriers that were calculated at 0.6 eV or less, with 1.5 eV or more for holes, were 0.5 eV too low on average. About a fifth of the library was added after this comparison: most of its magnets, ordered alloys and semimetals, every crystal of over 24 atoms, and those with Pr, Nd or a noble gas. Eleven electron barriers with those metals, seven of them Cr's, were then 0.77 eV off, or 0.43 without Cr on BN, which was 2.2 eV too low. Three more were stopped unfinished.", "properties": {"electron barrier": {"bar": "missed, with an error in a change of substrate of 0.63 eV, against a bar of 0.40 and 1.31 for predicting no change", "least_change_taken_as_resolved": "0.65 eV"}, "hole barrier": {"bar": "missed, with an error in a change of substrate of 0.80 eV, against a bar of 0.40 and 1.71 for predicting no change", "least_change_taken_as_resolved": "0.8 eV"}}, "failed": {"a barrier's change between two metals on one substrate": "an error of 0.44 eV, against a bar of 0.40 and 0.38 for predicting no change", "work of separation": "an error in a change of 1.04 J/m², against a bar of 0.45 and 0.54 for predicting no change"}}, "known_limit": "Against measurements of liquid metals on crystals with a gap, this method's works of separation did worse than predicting no change. They are those of ideal, clean faces, and can be many times the measured ones, above all on diamond, SiC and nitrides.", "warnings": ["Nothing tests how far the two crystals would react in time, or whether this interface could be grown. Other faces, endings or oxygen contents can give very different values."], "caution": "Some of these results are doubtful; see the notes after them.", "substrate": {"formula": "GeS", "space_group": "Pnma", "lattice_lengths_A": [10.519, 3.602, 4.409], "face": "(100)", "cells_in_the_ending": 1, "outer_planes_before_relaxing": "GeS, GeS at 2.5 Å", "on_the_relaxed_bare_face": "each element's outermost atom lies at a depth of 0.0 Å for Ge and 0.3 Å for S", "hse06_gap_eV": 1.69, "r2scan_rvv10_gap_without_spin_orbit_coupling_eV": 1.3, "spin_orbit_coupling_included": true, "bare_ionisation_energy_eV": 5.16, "bare_electron_affinity_eV": 3.47}, "film": {"formula": "Cu2SnTe3", "space_group": "Imm2", "lattice_lengths_A": [4.349, 12.919, 6.039], "face": "(010)", "cells_in_the_ending": 1, "outer_planes_before_relaxing": "CuTe, SnTe at 2.3 Å", "on_the_relaxed_bare_face": "each element's outermost atom lies at a depth of 0.0 Å for Te, 0.7 Å for Cu and 2.4 Å for Sn", "note": "The lattice lengths are the unstrained crystal's, and the bare levels the strained film's.", "bare_work_function_eV": 4.61}, "fit": "3 cells of Cu₂SnTe₃(010) on 5 of GeS(100), with [100] along [001], in 79.4 Å² and 136 atoms; the film is strained by +1.4% and −0.6% in the plane and +0.0% along its normal", "values": {"electron_barrier_eV": 0.94, "hole_barrier_eV": 0.75, "work_of_separation_J_per_m2": 0.3, "shortest_distance_across_A": 2.61, "interface_dipole_eV": 0.19}, "standard_errors": {"electron_barrier_eV": 0.08, "hole_barrier_eV": 0.08, "interface_dipole_eV": 0.08}, "definitions": {"electron_barrier_eV": "The substrate's conduction edge less the Fermi level.", "hole_barrier_eV": "The Fermi level less the substrate's valence edge.", "work_of_separation_J_per_m2": "The energy to part the interface into two relaxed slabs, with the film still strained.", "shortest_distance_across_A": "The shortest distance between an atom of the substrate and one of the film.", "interface_dipole_eV": "How far joining raises the film's levels against the substrate's, from where a common vacuum level puts them.", "standard_errors": "Rough allowances for tied endings, a field in a slab, charge in r²SCAN's bands or a semimetal's gap on the k-mesh. They aren't statistical, and leave out the method's own error."}, "search": ["the learned potential PET-MAD, with D3's dispersion, relaxed 32 placings, and has a work of separation of 0.30 J/m² for this one", "GeS ends, before relaxing and in one cell of its face, in GeS, GeS at 2.5 Å", "Cu₂SnTe₃ ends, before relaxing and in one cell of its face, in CuTe, SnTe at 2.3 Å"], "other_endings": [], "bonding": "shortest distance across 2.61 Å (Cu–Ge, the film's atom first); contacts within 1.17 times their covalent radii and 0.7 Å of both atoms' shortest: Cu–Ge 1.3 per nm² at 2.61 Å", "structure": {"cell_A": [[0.0, 4.409, 0.0], [-18.01, 0.0, 0.0], [0.0, 0.0, 51.2]], "symbols": "Ge S S Ge Ge S S Ge Ge S S Ge Ge S S Ge Ge S S Ge Ge S S Ge Ge S S Ge Ge S S Ge Ge S S Ge Ge S S Ge Ge S S Ge Ge S S Ge Ge S S Ge Ge S S Ge Ge S S Ge Ge S S Ge Ge S S Ge Ge S S Ge Ge S S Ge Ge S S Ge Ge S S Ge Ge S S Ge Ge S S Ge Ge S S Ge Ge S S Ge Te Cu Sn Te Cu Te Te Cu Sn Te Cu Te Te Cu Sn Te Cu Te Te Cu Sn Te Cu Te Te Cu Sn Te Cu Te Te Cu Sn Te Cu Te", "substrate_atoms": 100, "positions_from_the_learned_potential_A": [[-11.71, 2.65, 6.63], [-13.51, 4.25, 6.94], [-11.7, 2.06, 8.97], [-13.5, 0.46, 9.27], [-11.71, 3.83, 12.0], [-13.51, 2.24, 12.29], [-11.71, 0.03, 14.36], [-13.51, 1.63, 14.66], [-11.71, 2.78, 17.26], [-13.51, 4.38, 17.55], [-11.71, 2.17, 19.62], [-13.51, 0.58, 19.92], [-11.71, 3.83, 22.52], [-13.51, 2.24, 22.81], [-11.71, 0.03, 24.88], [-13.51, 1.63, 25.18], [-11.68, 2.68, 27.86], [-13.5, 4.25, 28.22], [-11.71, 2.03, 30.18], [-13.51, 0.44, 30.59], [-8.11, 2.65, 6.63], [-9.9, 4.25, 6.94], [-8.1, 2.06, 8.97], [-9.9, 0.46, 9.27], [-8.1, 3.83, 12.0], [-9.91, 2.24, 12.29], [-8.1, 0.03, 14.36], [-9.91, 1.63, 14.66], [-8.1, 2.78, 17.26], [-9.91, 4.38, 17.55], [-8.1, 2.17, 19.62], [-9.91, 0.58, 19.92], [-8.1, 3.83, 22.52], [-9.91, 2.24, 22.81], [-8.1, 0.03, 24.88], [-9.91, 1.63, 25.18], [-8.12, 2.64, 27.97], [-9.89, 4.25, 28.34], [-8.11, 2.07, 30.34], [-9.9, 0.54, 30.69], [-4.5, 2.65, 6.63], [-6.3, 4.25, 6.94], [-4.5, 2.06, 8.97], [-6.3, 0.46, 9.27], [-4.5, 3.83, 12.0], [-6.3, 2.24, 12.29], [-4.5, 0.03, 14.36], [-6.3, 1.63, 14.66], [-4.5, 2.78, 17.26], [-6.3, 4.38, 17.55], [-4.5, 2.17, 19.62], [-6.3, 0.58, 19.92], [-4.5, 3.83, 22.52], [-6.3, 2.24, 22.81], [-4.5, 0.03, 24.88], [-6.3, 1.63, 25.18], [-4.52, 2.67, 27.85], [-6.33, 4.25, 28.2], [-4.49, 2.05, 30.18], [-6.29, 0.45, 30.59], [-0.9, 2.65, 6.63], [-2.7, 4.25, 6.94], [-0.9, 2.06, 8.97], [-2.7, 0.46, 9.27], [-0.9, 3.83, 12.0], [-2.7, 2.24, 12.29], [-0.9, 0.03, 14.36], [-2.7, 1.63, 14.66], [-0.9, 2.78, 17.26], [-2.7, 4.38, 17.55], [-0.9, 2.17, 19.62], [-2.7, 0.58, 19.92], [-0.9, 3.83, 22.52], [-2.7, 2.24, 22.81], [-0.9, 0.03, 24.88], [-2.7, 1.63, 25.18], [-0.91, 2.65, 27.84], [-2.71, 4.25, 28.2], [-0.92, 2.05, 30.17], [-2.7, 0.46, 30.55], [-15.31, 2.65, 6.63], [-17.11, 4.25, 6.94], [-15.31, 2.06, 8.97], [-17.11, 0.46, 9.27], [-15.31, 3.83, 12.0], [-17.11, 2.24, 12.29], [-15.31, 0.03, 14.36], [-17.11, 1.63, 14.66], [-15.31, 2.78, 17.26], [-17.11, 4.38, 17.55], [-15.31, 2.17, 19.62], [-17.11, 0.58, 19.92], [-15.31, 3.83, 22.52], [-17.11, 2.24, 22.81], [-15.31, 0.03, 24.88], [-17.11, 1.63, 25.18], [-15.3, 2.64, 27.9], [-17.11, 4.24, 28.14], [-15.31, 2.04, 30.26], [-17.13, 0.43, 30.5], [-14.47, 0.11, 44.57], [-1.45, 2.31, 43.87], [-15.81, 0.11, 42.17], [-17.63, 2.31, 42.14], [-0.97, 2.31, 39.94], [-14.29, 0.11, 39.82], [-17.28, 2.32, 38.03], [-15.98, 0.11, 37.91], [-0.8, 2.3, 35.73], [-14.53, 0.12, 35.78], [-16.28, 0.16, 33.97], [-17.36, 2.37, 33.42], [-8.47, 0.11, 44.57], [-13.46, 2.31, 43.87], [-9.81, 0.11, 42.17], [-11.62, 2.31, 42.14], [-12.98, 2.31, 39.94], [-8.29, 0.11, 39.82], [-11.21, 2.32, 38.07], [-9.89, 0.11, 37.78], [-12.73, 2.32, 35.79], [-8.75, 0.11, 35.42], [-10.32, 0.15, 33.21], [-11.59, 2.36, 33.3], [-2.47, 0.11, 44.57], [-7.45, 2.31, 43.87], [-3.8, 0.11, 42.17], [-5.62, 2.31, 42.14], [-6.98, 2.31, 39.94], [-2.29, 0.11, 39.82], [-5.35, 2.31, 37.96], [-4.01, 0.11, 37.91], [-6.92, 2.31, 35.64], [-2.61, 0.09, 35.72], [-4.27, 0.1, 33.82], [-5.4, 2.31, 33.34]], "relaxed_positions_A": [[-11.71, 2.65, 6.63], [-13.51, 4.25, 6.94], [-11.7, 2.06, 8.97], [-13.5, 0.46, 9.27], [-11.71, 3.83, 12.0], [-13.51, 2.24, 12.29], [-11.71, 0.03, 14.36], [-13.51, 1.63, 14.66], [-11.71, 2.78, 17.26], [-13.51, 4.38, 17.55], [-11.71, 2.17, 19.62], [-13.51, 0.58, 19.92], [-11.71, 3.83, 22.52], [-13.51, 2.24, 22.81], [-11.71, 0.03, 24.88], [-13.51, 1.63, 25.18], [-11.67, 2.7, 27.84], [-13.5, 4.25, 28.2], [-11.71, 2.04, 30.16], [-13.52, 0.45, 30.55], [-8.11, 2.65, 6.63], [-9.9, 4.25, 6.94], [-8.1, 2.06, 8.97], [-9.9, 0.46, 9.27], [-8.1, 3.83, 12.0], [-9.91, 2.24, 12.29], [-8.1, 0.03, 14.36], [-9.91, 1.63, 14.66], [-8.1, 2.78, 17.26], [-9.91, 4.38, 17.55], [-8.1, 2.17, 19.62], [-9.91, 0.58, 19.92], [-8.1, 3.83, 22.52], [-9.91, 2.24, 22.81], [-8.1, 0.03, 24.88], [-9.91, 1.63, 25.18], [-8.12, 2.65, 27.95], [-9.89, 4.25, 28.33], [-8.09, 2.08, 30.32], [-9.9, 0.56, 30.68], [-4.5, 2.65, 6.63], [-6.3, 4.25, 6.94], [-4.5, 2.06, 8.97], [-6.3, 0.46, 9.27], [-4.5, 3.83, 12.0], [-6.3, 2.24, 12.29], [-4.5, 0.03, 14.36], [-6.3, 1.63, 14.66], [-4.5, 2.78, 17.26], [-6.3, 4.38, 17.55], [-4.5, 2.17, 19.62], [-6.3, 0.58, 19.92], [-4.5, 3.83, 22.52], [-6.3, 2.24, 22.81], [-4.5, 0.03, 24.88], [-6.3, 1.63, 25.18], [-4.52, 2.69, 27.81], [-6.33, 4.26, 28.18], [-4.49, 2.06, 30.14], [-6.27, 0.46, 30.55], [-0.9, 2.65, 6.63], [-2.7, 4.25, 6.94], [-0.9, 2.06, 8.97], [-2.7, 0.46, 9.27], [-0.9, 3.83, 12.0], [-2.7, 2.24, 12.29], [-0.9, 0.03, 14.36], [-2.7, 1.63, 14.66], [-0.9, 2.78, 17.26], [-2.7, 4.38, 17.55], [-0.9, 2.17, 19.62], [-2.7, 0.58, 19.92], [-0.9, 3.83, 22.52], [-2.7, 2.24, 22.81], [-0.9, 0.03, 24.88], [-2.7, 1.63, 25.18], [-0.91, 2.67, 27.8], [-2.71, 4.26, 28.17], [-0.91, 2.05, 30.13], [-2.7, 0.47, 30.51], [-15.31, 2.65, 6.63], [-17.11, 4.25, 6.94], [-15.31, 2.06, 8.97], [-17.11, 0.46, 9.27], [-15.31, 3.83, 12.0], [-17.11, 2.24, 12.29], [-15.31, 0.03, 14.36], [-17.11, 1.63, 14.66], [-15.31, 2.78, 17.26], [-17.11, 4.38, 17.55], [-15.31, 2.17, 19.62], [-17.11, 0.58, 19.92], [-15.31, 3.83, 22.52], [-17.11, 2.24, 22.81], [-15.31, 0.03, 24.88], [-17.11, 1.63, 25.18], [-15.3, 2.66, 27.88], [-17.1, 4.25, 28.11], [-15.32, 2.05, 30.23], [-17.14, 0.44, 30.46], [-14.47, 0.12, 44.55], [-1.45, 2.32, 43.85], [-15.8, 0.12, 42.15], [-17.62, 2.32, 42.12], [-0.97, 2.32, 39.92], [-14.29, 0.11, 39.8], [-17.27, 2.32, 38.03], [-15.98, 0.12, 37.9], [-0.79, 2.31, 35.72], [-14.54, 0.13, 35.76], [-16.32, 0.17, 34.01], [-17.35, 2.37, 33.39], [-8.46, 0.12, 44.55], [-13.45, 2.32, 43.85], [-9.8, 0.12, 42.15], [-11.62, 2.32, 42.12], [-12.97, 2.32, 39.92], [-8.29, 0.11, 39.8], [-11.19, 2.32, 38.07], [-9.9, 0.12, 37.76], [-12.72, 2.34, 35.8], [-8.75, 0.12, 35.42], [-10.32, 0.18, 33.23], [-11.59, 2.38, 33.3], [-2.46, 0.12, 44.55], [-7.45, 2.32, 43.85], [-3.8, 0.12, 42.15], [-5.61, 2.32, 42.12], [-6.97, 2.32, 39.92], [-2.28, 0.11, 39.8], [-5.33, 2.32, 37.97], [-4.01, 0.11, 37.89], [-6.9, 2.32, 35.64], [-2.61, 0.1, 35.71], [-4.32, 0.11, 33.87], [-5.4, 2.31, 33.32]], "largest_force_eV_per_A": 0.026}, "notes_on_the_results": {"warnings": ["Cu₂SnTe₃ has few states at its Fermi level, which its faces, strain or doping can therefore move, and it's calculated without spin–orbit coupling. On this k-mesh its slab shows a gap of 0.17 eV, within which that level is unsure, and the standard errors allow half of it."]}, "run_times": ["structure search with the learned potential PET-MAD and D3 (136 atoms): 346 s on 16 vCPUs (AMD EPYC).", "r²SCAN+rVV10 potentials and edges of a bulk crystal in our DFT code (8 atoms): 6 s on 16 vCPUs (Intel Xeon).", "HSE06 band edges of a bulk crystal in our DFT code (8 atoms): 6 s on 16 vCPUs (AMD EPYC).", "r²SCAN+rVV10 relaxation of a slab in our DFT code, 3 runs (36 to 136 atoms): 46 to 374 s each on 16 vCPUs (AMD EPYC, Intel Xeon).", "r²SCAN+rVV10 single point of a slab in our DFT code, 2 runs (100 to 136 atoms): 240 to 809 s each on 60 vCPUs (Intel Xeon).", "r²SCAN+rVV10 single point of a slab in our DFT code (36 atoms): 73 s on 16 vCPUs (AMD EPYC)."]}